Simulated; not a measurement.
{"formula": "RaTa2V2O11", "space_group": "R-3m", "property": "band gap", "method": {"name": "HSE06, without phonons or spin–orbit coupling, but for the values that name the coupling", "program": "dft"}, "notes": ["The change that spin–orbit coupling makes to the gap is from HSE06 made self-consistent with it.", "Coordinates of k are in the reciprocal axes of the conventional cell.", "The remaining notes are on the crystal's structure and ground state.", "Nearly all the compounds of Ra from which the hull is built are copies of like elements' compounds, so a missing competing phase is likelier than usual."], "structure": {"cell": {"a": 5.558, "c": 28.954}, "sites": [["Ra", "3a", 0, 0, 0], ["Ta", "6c", 0, 0, 0.1315], ["V", "6c", 0, 0, 0.4011], ["O", "6c", 0, 0, 0.3443], ["O", "9d", 0.5, 0, 0.5], ["O", "18h", 0.1617, 0.8383, 0.0854]], "relaxed_in": "r²SCAN", "starting_structure": "a guess, made by putting other elements into another crystal's structure, with its cell estimated from like compounds, by learned potentials and a fit to DFT's volumes"}, "values": {"band_gap_eV": 4.1, "gap_type": "direct", "valence_top_at": "Γ", "conduction_bottom_at": "Γ", "least_direct_gap_eV": 4.1, "band_gap_with_spin_orbit_eV": 4.0, "least_direct_gap_with_spin_orbit_eV": 4.0}, "ground_state": {"method": "r²SCAN", "program": "dft", "energy_above_hull_meV_per_atom": 0, "band_gap_eV": 3.07, "band_gap_with_spin_orbit_eV": 2.97, "magnetic_order": "none"}, "notes_on_the_results": {"notes": ["The valence bands are as high at the zone-boundary point k = (0, 0, 1.5), to within 0.01 eV."], "on_the_method": {"known_error": "In our tests on 35 oxides of early transition metals to which it gave over 4 eV, HSE06's gap was always wider than the measured one, mostly an edge of absorption, by 1.0 eV on average."}}, "run_times": {"this_property": ["HSE06 single point with band energies, 2 runs (16 atoms): 12 s (16 k-points, bands at 1 k-point) and 24 s (25 k-points, bands at 3 k-points) on 16 vCPUs (Intel Xeon).", "HSE06+SOC single point with band energies (16 atoms, 16 k-points, bands at 1 k-point): 1.8 min on 32 vCPUs (Intel Xeon).", "Together these used 68 vCPU-minutes."]}}